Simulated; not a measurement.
{"step": "AlH(CH3)I* → AlHI* + CH3*", "face": "θ-CuAl₂(101)", "method": "r²SCAN+rVV10 single points in two plane-wave PAW programs, our DFT code and VASP 6.6.1 (at 600 eV, mostly on its GW or hard potentials, with real-space projectors and from a rough start in RPBE), on a saddle and the minima on its two sides, as rev-vdW-DF2 made them from a learned potential's path. They share the slab of 72 atoms, the k-mesh and the smearing. Both values are without spin, so that they can be compared. rev-vdW-DF2 found no moment at the saddle, though r²SCAN may have a lower, magnetic state. The minima needn't be the lowest states of the reactants and products, and a star marks what is adsorbed. This tests the programs, and says nothing of the functional's own error.", "bonded": {"before": "Al to 2 Al and 1 Cu; C to 1 Al; H to 1 Al", "top": "Al to 2 Al and 1 Cu; C to 1 Al; H to 1 Al", "after": "Al to 2 Al and 1 Cu; C to 1 Al; H to 1 Al"}, "top_above_the_minimum_before_it_eV": {"our DFT code": 0.011, "VASP": 0.013, "difference": "0.002 eV, of values near zero"}, "top_above_the_minimum_after_it_eV": {"our DFT code": 0.184, "VASP": 0.185, "difference": "0.001 eV, 0.5% of their mean size"}, "run_times": ["r²SCAN+rVV10 single point on a slab in our DFT code, with a search for lower electronic states, 3 runs (79 atoms): 132 to 398 s each on 16 vCPUs (AMD EPYC, Intel Xeon)."]}